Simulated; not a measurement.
{"formula": "Nb9Mn4Ge", "space_group": "I4/mcm", "property": "magnetic ground state among collinear orders", "method": {"name": "r²SCAN", "program": "dft", "known_error": "On metals of V to Ni other than oxides and halides in our tests, it told rightly whether a magnet has a net moment or is an antiferromagnet in 82 of 96, made strong magnets' net moments 14% too large on average, and gave moments to 13 of 22 that have no magnetic order. Its competing phases and elements may have used any of our builds. Put on one zero, their energies agreed within 0.13 meV per atom in nine of ten, but about one magnetic run in fifty ended in another state."}, "notes": ["The moments are spins alone, and a site's is that within a sphere whose radius is about 0.4 of its atom's shortest bond.", "A label such as Nb2 counts that element's sites, in the structure's order.", "Plain r²SCAN's moments in the antiferromagnetic metals that we tested were about right where the measured ones are large, but 1 to 2 μB too high where those are about 2 μB or less. Plain r²SCAN also gives moments, small or large, to many metals that have no magnetic order."], "caution": "Some of these results are doubtful; see the notes after them.", "structure": {"cell": {"a": 13.381, "c": 5.152}, "sites": [["Nb", "4b", 0, 0.5, 0.25], ["Nb", "16k", 0.0656, 0.2952, 0], ["Nb", "16k", 0.0816, 0.841, 0], ["Mn", "8e", 0.25, 0.25, 0.25], ["Mn", "8h", 0.1339, 0.6339, 0], ["Ge", "4a", 0, 0, 0.25]], "relaxed_in": "r²SCAN", "starting_structure": "a guess, made by putting other elements into another crystal's structure, and relaxing or resizing it with learned potentials"}, "values": {"magnetic_order": "antiferromagnetic", "kind_of_order_is_decided_in_this_method": false, "net_moment_μB_per_formula_unit": 0.0, "site_moments_μB": {"Nb2": [0.05, -0.05], "Nb3": [0.05, -0.05], "Mn1": [3.05, -3.05], "Mn2": [3.03, -3.03]}, "list_of_orders": [{"order": "parallel spins", "energy_meV_per_magnetic_atom": 0}, {"order": "spins opposed in none of the Mn1–Mn1 pairs at 2.56 Å, none of the Mn1–Mn2 pairs at 2.58 Å and half of the Mn2–Mn2 pairs at 4.36 Å", "energy_meV_per_magnetic_atom": 14.3}, {"order": "spins opposed in none of the Mn1–Mn1 pairs at 2.56 Å, none of the Mn1–Mn2 pairs at 2.58 Å and all of the Mn2–Mn2 pairs at 4.36 Å", "energy_meV_per_magnetic_atom": 23}, {"order": "the ground state's order (spins opposed in none of the Mn1–Mn1 pairs at 2.56 Å, all of the Mn1–Mn2 pairs at 2.58 Å and all of the Mn2–Mn2 pairs at 4.36 Å)", "energy_meV_per_magnetic_atom": 33}, {"order": "spins opposed in all of the Mn1–Mn1 pairs at 2.56 Å, half of the Mn1–Mn2 pairs at 2.58 Å and none of the Mn2–Mn2 pairs at 4.36 Å", "energy_meV_per_magnetic_atom": 48}]}, "ground_state": {"method": "r²SCAN", "program": "dft", "energy_above_hull_meV_per_atom": 8}, "notes_on_the_results": {"notes": ["By their coarse meshes of k-points, the list's energies can be several meV off.", "The magnetic order is undecided, since the lowest states are too close to rank with confidence. One of them has a net moment of 8.3 μB per formula unit, and the values are for another. Spins are opposed in all of the Mn1–Mn2 pairs at 2.55 Å and in none of the Mn1–Mn1 pairs at 2.58 Å.", "This is the lowest state found from 23 collinear starts. The list's distances and energies, per Mn, are from rougher runs with fewer k-points, on the structure relaxed from parallel spins. With the two compared states relaxed and with the full k-points, this state lies 3.0 meV per Mn below parallel spins. The list leaves out further states, from +32 up.", "This order ends lower than in the list, after a relaxation that shifts atoms by up to 0.06 Å."]}}